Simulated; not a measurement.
{"material": "P-6m2 InSe(0001) on Fm-3m CaF₂(111)", "family": "junctions of semiconductors and insulators", "design": {"substrate": "CaF2", "film": "InSe P-6m2", "fit": 1}, "method": "One abrupt interface between two stoichiometric slabs in vacuum, at 0 K, with the film strained to the substrate. Indices are on the axes of each space group's standard setting. Each crystal was relaxed beforehand in r²SCAN+rVV10 in VASP. The learned potential PET-MAD ranked its faces and endings, and with D3 chose the arrangement, and but for magnetic metals and some other magnets set the film's thinning and inner displacements and each slab's far face, which DFT holds as they are. r²SCAN+rVV10 in our DFT code (PAW, 480 eV, dipole correction) relaxed up to 6 Å on each side of the interface, and the same atoms of each slab alone, for up to three pairs of endings. The values are those of the pair with the highest work of separation less the cost of its two cuts, which is the potential's less what the bare slabs gain in DFT. Band edges are those of the unstrained bulk crystals in HSE06, plus any spin–orbit shift from r²SCAN in VASP, lined up by the atoms' potentials in each slab's middle, and followed to the interface along any field there.", "check_against_measurements": {"summary": "The valence offsets were compared with published measurements on 103 pairs, whatever face was measured, and the conduction offsets on 40, many of them derived from measured gaps. They were 0.91 and 0.93 eV off (root mean square). Half of the valence offsets were within 0.38 eV, but 19 missed by over 1 eV, and the worst by 3.9 eV. Sorted afterwards, those with a face that is said to be made neutral by a partly filled plane, or with a warning of a field, did no better than predicting no change, and those with a gap of over 6 eV were about 1.2 eV off. The work and the dipole are unchecked. About a fifth of the library was added after this comparison: most of its magnets, ordered alloys and semimetals, every crystal of over 24 atoms, and those with Pr, Nd or a noble gas.", "properties": {"valence offset": {"bar": "missed, with a mean error in a change of 0.92 eV, against a bar of 0.35 and 1.76 for predicting no change", "least_change_taken_as_resolved": "0.95 eV"}, "conduction offset": {"bar": "missed, with a mean error in a change of 0.70 eV, against a bar of 0.35 and 1.42 for predicting no change", "least_change_taken_as_resolved": "0.95 eV"}}}, "known_limit": "Our DFT code often warns that a k-mesh, which is shifted off Γ, lacks the crystal's symmetry. For 107 bulk crystals with that warning, the HSE06 gaps were within 0.1 eV of VASP's. Its effect on the slabs is untested.", "warnings": ["Nothing tests how far the two crystals would react in time, or whether this interface could be grown. Other faces, endings or oxygen contents can give very different values."], "substrate": {"formula": "CaF2", "space_group": "Fm-3m", "lattice_lengths_A": [5.427, 5.427, 5.427], "face": "(111)", "cells_in_the_ending": 1, "outer_planes_before_relaxing": "F, Ca at 0.8 Å, F at 1.6 Å", "on_the_relaxed_bare_face": "each element's outermost atom lies at a depth of 0.0 Å for F and 0.8 Å for Ca", "hse06_gap_eV": 9.49, "r2scan_rvv10_gap_without_spin_orbit_coupling_eV": 7.94, "spin_orbit_coupling_included": false, "bare_ionisation_energy_eV": 9.66, "bare_electron_affinity_eV": 0.16}, "film": {"formula": "InSe", "space_group": "P-6m2", "lattice_lengths_A": [4.026, 4.026, 16.891], "face": "(0001)", "cells_in_the_ending": 1, "outer_planes_before_relaxing": "Se, In at 1.3 Å", "on_the_relaxed_bare_face": "each element's outermost atom lies at a depth of 0.0 Å for Se and 1.4 Å for In", "note": "The lattice lengths are the unstrained crystal's, and the bare levels the strained film's.", "hse06_gap_eV": 1.1, "r2scan_rvv10_gap_without_spin_orbit_coupling_eV": 0.79, "spin_orbit_coupling_included": true, "bare_ionisation_energy_eV": 5.58, "bare_electron_affinity_eV": 4.47}, "fit": "1 cell of InSe(0001) on 1 of CaF₂(111), with [11-20] along [10-1], in 12.8 Å² and 34 atoms; the film is strained by −4.7% and −4.7% in the plane and +3.2% along its normal", "values": {"valence_offset_eV": 4.02, "conduction_offset_eV": -4.37, "work_of_separation_J_per_m2": 0.29, "shortest_distance_across_A": 3.38, "interface_dipole_eV": -0.06, "alignment": "straddling (type I), with the lower conduction edge in InSe and the higher valence edge in InSe"}, "standard_errors": {}, "definitions": {"valence_offset_eV": "The film's valence edge less the substrate's.", "conduction_offset_eV": "The film's conduction edge less the substrate's.", "work_of_separation_J_per_m2": "The energy to part the interface into two relaxed slabs, with the film still strained.", "shortest_distance_across_A": "The shortest distance between an atom of the substrate and one of the film.", "interface_dipole_eV": "How far joining raises the film's levels against the substrate's, from where a common vacuum level puts them."}, "search": ["the learned potential PET-MAD, with D3's dispersion, relaxed 32 placings, and has a work of separation of 0.35 J/m² for this one", "CaF₂ ends, before relaxing and in one cell of its face, in F, Ca at 0.8 Å, F at 1.6 Å", "InSe ends, before relaxing and in one cell of its face, in Se, In at 1.3 Å"], "other_endings": [], "bonding": "shortest distance across 3.38 Å (Se–Ca, the film's atom first); contacts within 1.17 times their covalent radii and 0.7 Å of both atoms' shortest: Se–Ca 7.8 per nm² at 3.38 Å", "structure": {"cell_A": [[3.837, 0.0, 0.0], [-1.919, 3.323, 0.0], [0.0, 0.0, 64.8]], "symbols": "F Ca F F Ca F F Ca F F Ca F F Ca F F Ca F Se In In Se Se In In Se Se In In Se Se In In Se", "substrate_atoms": 18, "positions_from_the_learned_potential_A": [[0.0, 0.0, 6.68], [1.92, 1.11, 7.49], [0.0, 2.22, 8.28], [1.92, 1.11, 9.82], [-0.0, 2.21, 10.6], [1.92, 3.32, 11.39], [0.0, 2.22, 12.96], [0.0, 0.0, 13.75], [1.92, 1.11, 14.53], [0.0, 0.0, 16.1], [1.92, 1.11, 16.88], [0.0, 2.22, 17.66], [1.92, 1.11, 19.24], [-0.0, 2.21, 20.01], [3.83, 0.0, 20.81], [-0.01, 2.22, 22.36], [3.83, 0.0, 23.13], [1.91, 1.11, 23.96], [-0.04, 2.22, 58.12], [1.88, 1.11, 56.75], [1.88, 1.11, 53.98], [-0.04, 2.21, 52.61], [3.8, 0.0, 49.42], [-0.04, 2.22, 48.05], [-0.03, 2.22, 45.27], [3.8, 0.0, 43.9], [-0.04, 2.21, 40.7], [1.87, 1.11, 39.33], [1.88, 1.11, 36.56], [-0.04, 2.21, 35.19], [3.8, 0.0, 31.99], [-0.04, 2.22, 30.62], [-0.03, 2.22, 27.85], [3.81, 0.01, 26.5]], "relaxed_positions_A": [[0.0, 0.0, 6.68], [1.92, 1.11, 7.49], [0.0, 2.22, 8.28], [1.92, 1.11, 9.82], [-0.0, 2.21, 10.6], [1.92, 3.32, 11.39], [0.0, 2.22, 12.96], [0.0, 0.0, 13.75], [1.92, 1.11, 14.53], [0.0, 0.0, 16.1], [1.92, 1.11, 16.88], [0.0, 2.22, 17.66], [1.92, 1.11, 19.23], [-0.0, 2.22, 20.0], [3.83, 0.0, 20.79], [-0.0, 2.22, 22.34], [3.83, 0.0, 23.12], [1.91, 1.11, 23.92], [-0.03, 2.22, 58.13], [1.89, 1.11, 56.76], [1.88, 1.11, 53.99], [-0.03, 2.21, 52.62], [3.81, 0.0, 49.42], [-0.03, 2.22, 48.06], [-0.03, 2.22, 45.28], [3.81, 0.0, 43.91], [-0.04, 2.21, 40.71], [1.88, 1.11, 39.34], [1.88, 1.11, 36.57], [-0.03, 2.21, 35.2], [3.81, 0.0, 32.0], [-0.03, 2.22, 30.63], [-0.03, 2.22, 27.85], [3.81, 0.0, 26.5]], "largest_force_eV_per_A": 0.063}, "run_times": ["structure search with the learned potential PET-MAD and D3 (34 atoms): 94 s on 16 vCPUs (AMD EPYC).", "r²SCAN+rVV10 potentials and edges of a bulk crystal in our DFT code, 2 runs (3 to 8 atoms): 7 to 9 s each on 16 vCPUs (AMD EPYC, Intel Xeon).", "HSE06 band edges of a bulk crystal in our DFT code, 2 runs (3 to 8 atoms): 5 to 10 s each on 16 vCPUs (AMD EPYC, Intel Xeon).", "r²SCAN+rVV10 relaxation of a slab in our DFT code, 3 runs (16 to 34 atoms): 29 to 174 s each on 16 vCPUs (Intel Xeon).", "r²SCAN+rVV10 single point of a slab in our DFT code, 3 runs (16 to 34 atoms): 22 to 109 s each on 16 vCPUs (Intel Xeon)."]}